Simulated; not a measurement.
{"series": "Thermal ALD on C49-TiSi₂(021) with SiH2I2", "what_changes": "the metal's precursor", "about": "These values are gathered from the members' own records, and the series may have further members that aren't given here. A pair of members is compared in the methods that have both. The methods disagree on it if two put it in opposite orders, each by more than any stated margin, and it's otherwise too close to tell if one is within that margin. Signs are counted likewise. A percentage is null where the mean size is within the margin. Agreement between methods doesn't show that they're right.", "quantities": [{"quantity": "the lowest temperature at which the precursor by itself goes on depositing its metal, or a carbide, nitride, oxide or phosphide of it, in K", "methods_and_checks": ["Our own mean-field simulations of thermal ALD on one face of the film, every 25 °C from 50 to 650 °C, with rate constants from plane-wave DFT: rev-vdW-DF2's structures and vibrations, and each functional's single points. Doses are 10 Pa of the precursor for 2 s and 100 Pa of each co-reactant for 10 s. optB88-vdW is close kin to rev-vdW-DF2, and RPBE has no dispersion, which can give a molecule a false barrier to landing. The model has only the film's own surface and buries free carbon only where a quantity says so, so it can miss the decomposition that ends a real window. It assumes that by-products never return, so that an uphill cycle can run, that a dose of Si or B limits itself, and that just one layer of a compound film can react in a cycle, and mixes freely. It also assumes that H and a co-reactant's own species don't crowd the precursor's, though in DFT's layers they do. Many windows rest on that, so a note gives rev-vdW-DF2's value with shared crowding where it differs. Each cycle has its own list of steps, whose choice can change a carbon-bearing precursor's growth hundreds of times, and decide whether there is any. A full layer can jam, since a step's products need their whole size in it, which can give a false lack of growth. Growth can be very sensitive to those sizes: making one residue 7% smaller cut one cycle's a hundredfold, and giving fragments that differ only in H their own sizes, in place of one, moved some onsets by over 200 K, in several functionals alike. Growth counts as the film's where it's near its composition, the precursor doesn't go on depositing with its residues, and no one foreign solid stays favoured, with over one atom a nm² of its foreign elements on the face, through all the doses (in unlimited growth, the precursor's) of the last cycle, or of most of the last ones where they swing. One usually is after some dose, so a real film may be impure. Growth doesn't count as self-limited where a longer dose of the precursor, or of a co-reactant with Al or Zn, was found to raise the deposit steeply, to several layers. All four functionals put every checked deposition from a halide, a carbonyl or RuO4 too far uphill, by about half of its enthalpy's mean size, so a lack of growth, or etching, may be false even where they agree. This model missed our pass mark against published processes (70% of each outcome right, and temperatures within 50 K, better than guessing their median and 75% in order). So did an earlier version, whose cases guided its changes. It ran at its own doses, on flat faces, and is fitted to no case, but wasn't built blind to any. Growth counted, self-limited or not, at any temperature that the paper tried, unless one foreign solid stayed favoured. The figures are rev-vdW-DF2's. Its new cases are too few for a pass. Of 6 processes that grew the metal, it grew it in 3, but all of those are just old cases with one more dose. In 6 that grew an oxide or a nitride, it grew no metal, but nothing else either. For 7 precursors, its temperatures of decomposition were a mean 219 K from the published ones (42% of the absolute temperature; +162 K with its sign), or 120 K (23%; +40 K) if their carbon can become graphite, against 85 K for guessing their median. Many of the published ones are only upper bounds, and one is disputed. On the old cases, which are no test of the changes, it grew the metal in 19 of the 24 that did (RPBE in 4, and rev-vdW-DF2 in 2 if every adsorbate crowds every other), and wrongly in 3 of the 11 that didn't. It was off by 78 K (16%; +58 K) in 18 lowest reported temperatures of growth, against 47 K for guessing, and by 267 K (50%; +255 K) in 8 of decomposition, or 126 K (24%; +37 K) with graphite, against 86 K. Temperatures outside 50 to 650 °C count as those ends, and without graphite 9 of the 15 precursors didn't decompose below 650 °C. Most of the processes that grew the metal burn the ligands of Ru, Rh or Ir, and none confirms the model's growth from a chloride, or of a silicide or an aluminide. The model also missed our pass mark on published processes for Co, Cu, Ni, Pt, W and four nitrides, with no silicide or aluminide among them. They were listed beforehand, but the model was then changed after runs on closely related cycles, and a few weren't calculated. In rev-vdW-DF2 it grew the metal in 13 of 15 that did (7 if every adsorbate crowds every other, and 4 in RPBE), though two of those were only a Cu precursor's own decomposition. The count stayed at 13 until more of nitrogen's steps were added, which made it 14, but that came after these results had been seen, so the gain is no test. It grew the metal in just 2 of 12 more that had been set aside as poorer tests. It grew a conducting nitride in 2 of 10 that did, and only from 450 °C. Of 28 that gave an oxide, another nitride or nothing, it wrongly grew the conductor in 11 (4 with that crowding), and nothing in 14. With O₂ or O₃ as the only co-reactant, all 12 processes of Co, Cu, Ni and W really gave oxides, but it gave the metal in 7. It was off by a mean 122 K (23% of the absolute temperature; +89 K with its sign) in 11 lowest reported temperatures of growth, most of all on the nitrides, against 79 K for guessing their median. In 11 temperatures of decomposition, many only bounds and none on Cu or Ni, it was off by 264 K (51%; +264 K), or 135 K (26%; +84 K) with graphite, against 66 K. Those figures count as 650 °C the 2 that didn't grow below that, and the 7 that didn't decompose (1 with graphite)."], "members": [{"member": "Ti(C6H6)2", "note": "No temperature can be given in r²SCAN+rVV10 and RPBE. With shared crowding, 823 K. Any metal from the precursor by itself grows at this compound face's rates, though it would soon cover the face, so such growth may be false. The precursor's carbon has no sink in the model's main runs, so any that stays shuts the face, and limits the growth by assumption. A lack of deposition by the precursor alone, or a window's upper end, is therefore no sign that it's stable. In the other limit, if its carbon can also become graphite with no barrier, which may be too easy, the precursor alone first goes on depositing at 400 °C in rev-vdW-DF2. Only bare C atoms and chains become graphite, so any other fragments can jam the face, and delay that by over 100 K.", "rev-vdW-DF2": 898.0, "optB88-vdW": 798.0}, {"member": "Ti(CH3)2Cp2", "note": "No temperature can be given in rev-vdW-DF2, r²SCAN+rVV10, optB88-vdW and RPBE. The precursor's carbon has no sink in the model's main runs, so any that stays shuts the face, and limits the growth by assumption. A lack of deposition by the precursor alone, or a window's upper end, is therefore no sign that it's stable. In the other limit, if its carbon can also become graphite with no barrier, which may be too easy, the precursor alone first goes on depositing at 500 °C in rev-vdW-DF2. Only bare C atoms and chains become graphite, so any other fragments can jam the face, and delay that by over 100 K."}, {"member": "Ti(CH3)Cl3", "note": "No temperature can be given in rev-vdW-DF2, r²SCAN+rVV10, optB88-vdW and RPBE. With shared crowding, 598 K. The precursor's carbon has no sink in the model's main runs, so any that stays shuts the face, and limits the growth by assumption. A lack of deposition by the precursor alone, or a window's upper end, is therefore no sign that it's stable. In the other limit, if its carbon can also become graphite with no barrier, which may be too easy, the precursor alone first goes on depositing at 200 °C in rev-vdW-DF2. Only bare C atoms and chains become graphite, so any other fragments can jam the face, and delay that by over 100 K. In optB88-vdW the equations couldn't be integrated at some temperatures up to 400 °C, which count as giving no growth. Near or below the simulated amounts of CHC*, DFT's layers rebuild the face or react, so their saturation is unsure, and a real face may go on reacting."}, {"member": "Ti(CH3CH(CH3)O)4", "note": "No temperature can be given in RPBE. With shared crowding, 648 K. Any metal from the precursor by itself grows at this compound face's rates, though it would soon cover the face, so such growth may be false. The precursor's carbon has no sink in the model's main runs, so any that stays shuts the face, and limits the growth by assumption. A lack of deposition by the precursor alone, or a window's upper end, is therefore no sign that it's stable. In the other limit, if its carbon can also become graphite with no barrier, which may be too easy, the precursor alone first goes on depositing at 200 °C in rev-vdW-DF2. Only bare C atoms and chains become graphite, so any other fragments can jam the face, and delay that by over 100 K.", "rev-vdW-DF2": 598.0, "r²SCAN+rVV10": 648.0, "optB88-vdW": 698.0}, {"member": "Ti(N(CH3)2)2Cl2", "note": "No temperature can be given in RPBE. With shared crowding, 798 K. Any metal from the precursor by itself grows at this compound face's rates, though it would soon cover the face, so such growth may be false. The precursor's carbon has no sink in the model's main runs, so any that stays shuts the face, and limits the growth by assumption. A lack of deposition by the precursor alone, or a window's upper end, is therefore no sign that it's stable. Only bare C atoms and chains become graphite, so any other fragments can jam the face, and delay that by over 100 K.", "rev-vdW-DF2": 548.0, "r²SCAN+rVV10": 598.0, "optB88-vdW": 548.0}, {"member": "Ti(N(CH3)2)3Cp", "note": "No temperature can be given in rev-vdW-DF2, r²SCAN+rVV10, optB88-vdW and RPBE. The precursor's carbon has no sink in the model's main runs, so any that stays shuts the face, and limits the growth by assumption. A lack of deposition by the precursor alone, or a window's upper end, is therefore no sign that it's stable. In the other limit, if its carbon can also become graphite with no barrier, which may be too easy, the precursor alone first goes on depositing at 575 °C in rev-vdW-DF2. Only bare C atoms and chains become graphite, so any other fragments can jam the face, and delay that by over 100 K."}, {"member": "Ti(N(CH3)2)4", "note": "No temperature can be given in rev-vdW-DF2, r²SCAN+rVV10, optB88-vdW and RPBE. The precursor's carbon has no sink in the model's main runs, so any that stays shuts the face, and limits the growth by assumption. A lack of deposition by the precursor alone, or a window's upper end, is therefore no sign that it's stable. In the other limit, if its carbon can also become graphite with no barrier, which may be too easy, the precursor alone first goes on depositing at 600 °C in rev-vdW-DF2. Only bare C atoms and chains become graphite, so any other fragments can jam the face, and delay that by over 100 K."}, {"member": "TiBr4", "note": "None up to 923 K in rev-vdW-DF2, r²SCAN+rVV10, optB88-vdW and RPBE."}, {"member": "TiCl4", "note": "None up to 923 K in rev-vdW-DF2, r²SCAN+rVV10, optB88-vdW and RPBE."}, {"member": "TiCpCl3", "note": "No temperature can be given in rev-vdW-DF2, r²SCAN+rVV10, optB88-vdW and RPBE. The precursor's carbon has no sink in the model's main runs, so any that stays shuts the face, and limits the growth by assumption. A lack of deposition by the precursor alone, or a window's upper end, is therefore no sign that it's stable. In the other limit, if its carbon can also become graphite with no barrier, which may be too easy, the precursor alone first goes on depositing at 475 °C in rev-vdW-DF2. Only bare C atoms and chains become graphite, so any other fragments can jam the face, and delay that by over 100 K."}, {"member": "TiF4", "note": "None up to 923 K in rev-vdW-DF2, r²SCAN+rVV10, optB88-vdW and RPBE. TiF3 leaves as fast as its vapour pressure in the model allows at 375 to 400 °C in r²SCAN+rVV10; 325 to 350 °C in optB88-vdW. That rate is an upper bound, and the pressure can be several powers of ten off, so any etching, onset or end of growth there is unsure."}, {"member": "TiI4", "note": "None up to 923 K in rev-vdW-DF2, r²SCAN+rVV10, optB88-vdW and RPBE."}], "agreement": {"margin": 25.0, "all methods": {"on_each_member's_sign": {"agree": 3, "disagree": 0}, "on_each_pair's_order": {"agree": 3, "disagree": 0}}, "optB88-vdW against rev-vdW-DF2": {"on_each_member's_sign": {"agree": 3, "disagree": 0}, "on_each_pair's_order": {"agree": 3, "disagree": 0}, "mean_difference": 0.0, "mean_absolute_difference_as_percent_of_the_mean_size": 9.8, "mean_absolute_difference_in_changes_between_members_as_percent_of_their_mean_size": 57.1}, "r²SCAN+rVV10 against rev-vdW-DF2": {"on_each_member's_sign": {"agree": 2, "disagree": 0}, "on_each_pair's_order": {"agree": 1, "disagree": 0}, "mean_difference": 50.0, "mean_absolute_difference_as_percent_of_the_mean_size": 8.7, "mean_absolute_difference_in_changes_between_members_as_percent_of_their_mean_size": 0.0}}}, {"quantity": "the lowest temperature at which one dose of the precursor by itself leaves a C atom a nm² in broken ligands, in K", "methods_and_checks": ["Our own mean-field simulations of thermal ALD on one face of the film, every 25 °C from 50 to 650 °C, with rate constants from plane-wave DFT: rev-vdW-DF2's structures and vibrations, and each functional's single points. Doses are 10 Pa of the precursor for 2 s and 100 Pa of each co-reactant for 10 s. optB88-vdW is close kin to rev-vdW-DF2, and RPBE has no dispersion, which can give a molecule a false barrier to landing. The model has only the film's own surface and buries free carbon only where a quantity says so, so it can miss the decomposition that ends a real window. It assumes that by-products never return, so that an uphill cycle can run, that a dose of Si or B limits itself, and that just one layer of a compound film can react in a cycle, and mixes freely. It also assumes that H and a co-reactant's own species don't crowd the precursor's, though in DFT's layers they do. Many windows rest on that, so a note gives rev-vdW-DF2's value with shared crowding where it differs. Each cycle has its own list of steps, whose choice can change a carbon-bearing precursor's growth hundreds of times, and decide whether there is any. A full layer can jam, since a step's products need their whole size in it, which can give a false lack of growth. Growth can be very sensitive to those sizes: making one residue 7% smaller cut one cycle's a hundredfold, and giving fragments that differ only in H their own sizes, in place of one, moved some onsets by over 200 K, in several functionals alike. Growth counts as the film's where it's near its composition, the precursor doesn't go on depositing with its residues, and no one foreign solid stays favoured, with over one atom a nm² of its foreign elements on the face, through all the doses (in unlimited growth, the precursor's) of the last cycle, or of most of the last ones where they swing. One usually is after some dose, so a real film may be impure. Growth doesn't count as self-limited where a longer dose of the precursor, or of a co-reactant with Al or Zn, was found to raise the deposit steeply, to several layers. All four functionals put every checked deposition from a halide, a carbonyl or RuO4 too far uphill, by about half of its enthalpy's mean size, so a lack of growth, or etching, may be false even where they agree. This model missed our pass mark against published processes (70% of each outcome right, and temperatures within 50 K, better than guessing their median and 75% in order). So did an earlier version, whose cases guided its changes. It ran at its own doses, on flat faces, and is fitted to no case, but wasn't built blind to any. Growth counted, self-limited or not, at any temperature that the paper tried, unless one foreign solid stayed favoured. The figures are rev-vdW-DF2's. Its new cases are too few for a pass. Of 6 processes that grew the metal, it grew it in 3, but all of those are just old cases with one more dose. In 6 that grew an oxide or a nitride, it grew no metal, but nothing else either. For 7 precursors, its temperatures of decomposition were a mean 219 K from the published ones (42% of the absolute temperature; +162 K with its sign), or 120 K (23%; +40 K) if their carbon can become graphite, against 85 K for guessing their median. Many of the published ones are only upper bounds, and one is disputed. On the old cases, which are no test of the changes, it grew the metal in 19 of the 24 that did (RPBE in 4, and rev-vdW-DF2 in 2 if every adsorbate crowds every other), and wrongly in 3 of the 11 that didn't. It was off by 78 K (16%; +58 K) in 18 lowest reported temperatures of growth, against 47 K for guessing, and by 267 K (50%; +255 K) in 8 of decomposition, or 126 K (24%; +37 K) with graphite, against 86 K. Temperatures outside 50 to 650 °C count as those ends, and without graphite 9 of the 15 precursors didn't decompose below 650 °C. Most of the processes that grew the metal burn the ligands of Ru, Rh or Ir, and none confirms the model's growth from a chloride, or of a silicide or an aluminide. The model also missed our pass mark on published processes for Co, Cu, Ni, Pt, W and four nitrides, with no silicide or aluminide among them. They were listed beforehand, but the model was then changed after runs on closely related cycles, and a few weren't calculated. In rev-vdW-DF2 it grew the metal in 13 of 15 that did (7 if every adsorbate crowds every other, and 4 in RPBE), though two of those were only a Cu precursor's own decomposition. The count stayed at 13 until more of nitrogen's steps were added, which made it 14, but that came after these results had been seen, so the gain is no test. It grew the metal in just 2 of 12 more that had been set aside as poorer tests. It grew a conducting nitride in 2 of 10 that did, and only from 450 °C. Of 28 that gave an oxide, another nitride or nothing, it wrongly grew the conductor in 11 (4 with that crowding), and nothing in 14. With O₂ or O₃ as the only co-reactant, all 12 processes of Co, Cu, Ni and W really gave oxides, but it gave the metal in 7. It was off by a mean 122 K (23% of the absolute temperature; +89 K with its sign) in 11 lowest reported temperatures of growth, most of all on the nitrides, against 79 K for guessing their median. In 11 temperatures of decomposition, many only bounds and none on Cu or Ni, it was off by 264 K (51%; +264 K), or 135 K (26%; +84 K) with graphite, against 66 K. Those figures count as 650 °C the 2 that didn't grow below that, and the 7 that didn't decompose (1 with graphite)."], "members": [{"member": "Ti(C6H6)2", "note": "None up to 923 K in RPBE. With shared crowding, 648 K. Any metal from the precursor by itself grows at this compound face's rates, though it would soon cover the face, so such growth may be false. The precursor's carbon has no sink in the model's main runs, so any that stays shuts the face, and limits the growth by assumption. A lack of deposition by the precursor alone, or a window's upper end, is therefore no sign that it's stable. In the other limit, if its carbon can also become graphite with no barrier, which may be too easy, the precursor alone first goes on depositing at 400 °C in rev-vdW-DF2. Only bare C atoms and chains become graphite, so any other fragments can jam the face, and delay that by over 100 K.", "rev-vdW-DF2": 623.0, "r²SCAN+rVV10": 673.0, "optB88-vdW": 673.0}, {"member": "Ti(CH3)2Cp2", "note": "None up to 923 K in RPBE. Perhaps lower in rev-vdW-DF2, r²SCAN+rVV10 and optB88-vdW. The precursor's carbon has no sink in the model's main runs, so any that stays shuts the face, and limits the growth by assumption. A lack of deposition by the precursor alone, or a window's upper end, is therefore no sign that it's stable. In the other limit, if its carbon can also become graphite with no barrier, which may be too easy, the precursor alone first goes on depositing at 500 °C in rev-vdW-DF2. Only bare C atoms and chains become graphite, so any other fragments can jam the face, and delay that by over 100 K.", "rev-vdW-DF2": 323.0, "r²SCAN+rVV10": 323.0, "optB88-vdW": 323.0}, {"member": "Ti(CH3)Cl3", "note": "None up to 923 K in RPBE. Perhaps lower in rev-vdW-DF2, r²SCAN+rVV10 and optB88-vdW. With shared crowding, 473 K. The precursor's carbon has no sink in the model's main runs, so any that stays shuts the face, and limits the growth by assumption. A lack of deposition by the precursor alone, or a window's upper end, is therefore no sign that it's stable. In the other limit, if its carbon can also become graphite with no barrier, which may be too easy, the precursor alone first goes on depositing at 200 °C in rev-vdW-DF2. Only bare C atoms and chains become graphite, so any other fragments can jam the face, and delay that by over 100 K. In optB88-vdW the equations couldn't be integrated at some temperatures up to 400 °C, which count as giving no growth. Near or below the simulated amounts of CHC*, DFT's layers rebuild the face or react, so their saturation is unsure, and a real face may go on reacting.", "rev-vdW-DF2": 323.0, "r²SCAN+rVV10": 323.0, "optB88-vdW": 323.0}, {"member": "Ti(CH3CH(CH3)O)4", "note": "None up to 923 K in RPBE. Any metal from the precursor by itself grows at this compound face's rates, though it would soon cover the face, so such growth may be false. The precursor's carbon has no sink in the model's main runs, so any that stays shuts the face, and limits the growth by assumption. A lack of deposition by the precursor alone, or a window's upper end, is therefore no sign that it's stable. In the other limit, if its carbon can also become graphite with no barrier, which may be too easy, the precursor alone first goes on depositing at 200 °C in rev-vdW-DF2. Only bare C atoms and chains become graphite, so any other fragments can jam the face, and delay that by over 100 K.", "rev-vdW-DF2": 398.0, "r²SCAN+rVV10": 448.0, "optB88-vdW": 448.0}, {"member": "Ti(N(CH3)2)2Cl2", "note": "None up to 923 K in RPBE. Perhaps lower in rev-vdW-DF2, r²SCAN+rVV10 and optB88-vdW. Any metal from the precursor by itself grows at this compound face's rates, though it would soon cover the face, so such growth may be false. The precursor's carbon has no sink in the model's main runs, so any that stays shuts the face, and limits the growth by assumption. A lack of deposition by the precursor alone, or a window's upper end, is therefore no sign that it's stable. Only bare C atoms and chains become graphite, so any other fragments can jam the face, and delay that by over 100 K.", "rev-vdW-DF2": 323.0, "r²SCAN+rVV10": 323.0, "optB88-vdW": 323.0}, {"member": "Ti(N(CH3)2)3Cp", "note": "None up to 923 K in RPBE. Perhaps lower in rev-vdW-DF2, r²SCAN+rVV10 and optB88-vdW. With shared crowding, none. The precursor's carbon has no sink in the model's main runs, so any that stays shuts the face, and limits the growth by assumption. A lack of deposition by the precursor alone, or a window's upper end, is therefore no sign that it's stable. In the other limit, if its carbon can also become graphite with no barrier, which may be too easy, the precursor alone first goes on depositing at 575 °C in rev-vdW-DF2. Only bare C atoms and chains become graphite, so any other fragments can jam the face, and delay that by over 100 K.", "rev-vdW-DF2": 323.0, "r²SCAN+rVV10": 323.0, "optB88-vdW": 323.0}, {"member": "Ti(N(CH3)2)4", "note": "None up to 923 K in RPBE. Perhaps lower in rev-vdW-DF2, r²SCAN+rVV10 and optB88-vdW. The precursor's carbon has no sink in the model's main runs, so any that stays shuts the face, and limits the growth by assumption. A lack of deposition by the precursor alone, or a window's upper end, is therefore no sign that it's stable. In the other limit, if its carbon can also become graphite with no barrier, which may be too easy, the precursor alone first goes on depositing at 600 °C in rev-vdW-DF2. Only bare C atoms and chains become graphite, so any other fragments can jam the face, and delay that by over 100 K.", "rev-vdW-DF2": 323.0, "r²SCAN+rVV10": 323.0, "optB88-vdW": 323.0}, {"member": "TiCpCl3", "note": "None up to 923 K in RPBE. With shared crowding, 798 K. The precursor's carbon has no sink in the model's main runs, so any that stays shuts the face, and limits the growth by assumption. A lack of deposition by the precursor alone, or a window's upper end, is therefore no sign that it's stable. In the other limit, if its carbon can also become graphite with no barrier, which may be too easy, the precursor alone first goes on depositing at 475 °C in rev-vdW-DF2. Only bare C atoms and chains become graphite, so any other fragments can jam the face, and delay that by over 100 K.", "rev-vdW-DF2": 598.0, "r²SCAN+rVV10": 598.0, "optB88-vdW": 573.0}], "agreement": {"margin": 25.0, "all methods": {"on_each_member's_sign": {"agree": 8, "disagree": 0}, "on_each_pair's_order": {"agree": 17, "disagree": 0, "too_close_to_tell": 11}}, "r²SCAN+rVV10 against rev-vdW-DF2": {"on_each_member's_sign": {"agree": 8, "disagree": 0}, "on_each_pair's_order": {"agree": 17, "disagree": 0, "too_close_to_tell": 11}, "mean_difference": 12.5, "mean_absolute_difference_as_percent_of_the_mean_size": 3.1, "mean_absolute_difference_in_changes_between_members_as_percent_of_their_mean_size": 16.2}, "optB88-vdW against rev-vdW-DF2": {"on_each_member's_sign": {"agree": 8, "disagree": 0}, "on_each_pair's_order": {"agree": 17, "disagree": 0, "too_close_to_tell": 11}, "mean_difference": 9.38, "mean_absolute_difference_as_percent_of_the_mean_size": 3.9, "mean_absolute_difference_in_changes_between_members_as_percent_of_their_mean_size": 20.9}}}, {"quantity": "the lowest temperature at which the precursor by itself goes on depositing if its carbon can also become graphite with no barrier, in K", "methods_and_checks": ["Our own mean-field simulations of thermal ALD on one face of the film, every 25 °C from 50 to 650 °C, with rate constants from plane-wave DFT: rev-vdW-DF2's structures and vibrations, and each functional's single points. Doses are 10 Pa of the precursor for 2 s and 100 Pa of each co-reactant for 10 s. optB88-vdW is close kin to rev-vdW-DF2, and RPBE has no dispersion, which can give a molecule a false barrier to landing. The model has only the film's own surface and buries free carbon only where a quantity says so, so it can miss the decomposition that ends a real window. It assumes that by-products never return, so that an uphill cycle can run, that a dose of Si or B limits itself, and that just one layer of a compound film can react in a cycle, and mixes freely. It also assumes that H and a co-reactant's own species don't crowd the precursor's, though in DFT's layers they do. Many windows rest on that, so a note gives rev-vdW-DF2's value with shared crowding where it differs. Each cycle has its own list of steps, whose choice can change a carbon-bearing precursor's growth hundreds of times, and decide whether there is any. A full layer can jam, since a step's products need their whole size in it, which can give a false lack of growth. Growth can be very sensitive to those sizes: making one residue 7% smaller cut one cycle's a hundredfold, and giving fragments that differ only in H their own sizes, in place of one, moved some onsets by over 200 K, in several functionals alike. Growth counts as the film's where it's near its composition, the precursor doesn't go on depositing with its residues, and no one foreign solid stays favoured, with over one atom a nm² of its foreign elements on the face, through all the doses (in unlimited growth, the precursor's) of the last cycle, or of most of the last ones where they swing. One usually is after some dose, so a real film may be impure. Growth doesn't count as self-limited where a longer dose of the precursor, or of a co-reactant with Al or Zn, was found to raise the deposit steeply, to several layers. All four functionals put every checked deposition from a halide, a carbonyl or RuO4 too far uphill, by about half of its enthalpy's mean size, so a lack of growth, or etching, may be false even where they agree. This model missed our pass mark against published processes (70% of each outcome right, and temperatures within 50 K, better than guessing their median and 75% in order). So did an earlier version, whose cases guided its changes. It ran at its own doses, on flat faces, and is fitted to no case, but wasn't built blind to any. Growth counted, self-limited or not, at any temperature that the paper tried, unless one foreign solid stayed favoured. The figures are rev-vdW-DF2's. Its new cases are too few for a pass. Of 6 processes that grew the metal, it grew it in 3, but all of those are just old cases with one more dose. In 6 that grew an oxide or a nitride, it grew no metal, but nothing else either. For 7 precursors, its temperatures of decomposition were a mean 219 K from the published ones (42% of the absolute temperature; +162 K with its sign), or 120 K (23%; +40 K) if their carbon can become graphite, against 85 K for guessing their median. Many of the published ones are only upper bounds, and one is disputed. On the old cases, which are no test of the changes, it grew the metal in 19 of the 24 that did (RPBE in 4, and rev-vdW-DF2 in 2 if every adsorbate crowds every other), and wrongly in 3 of the 11 that didn't. It was off by 78 K (16%; +58 K) in 18 lowest reported temperatures of growth, against 47 K for guessing, and by 267 K (50%; +255 K) in 8 of decomposition, or 126 K (24%; +37 K) with graphite, against 86 K. Temperatures outside 50 to 650 °C count as those ends, and without graphite 9 of the 15 precursors didn't decompose below 650 °C. Most of the processes that grew the metal burn the ligands of Ru, Rh or Ir, and none confirms the model's growth from a chloride, or of a silicide or an aluminide. The model also missed our pass mark on published processes for Co, Cu, Ni, Pt, W and four nitrides, with no silicide or aluminide among them. They were listed beforehand, but the model was then changed after runs on closely related cycles, and a few weren't calculated. In rev-vdW-DF2 it grew the metal in 13 of 15 that did (7 if every adsorbate crowds every other, and 4 in RPBE), though two of those were only a Cu precursor's own decomposition. The count stayed at 13 until more of nitrogen's steps were added, which made it 14, but that came after these results had been seen, so the gain is no test. It grew the metal in just 2 of 12 more that had been set aside as poorer tests. It grew a conducting nitride in 2 of 10 that did, and only from 450 °C. Of 28 that gave an oxide, another nitride or nothing, it wrongly grew the conductor in 11 (4 with that crowding), and nothing in 14. With O₂ or O₃ as the only co-reactant, all 12 processes of Co, Cu, Ni and W really gave oxides, but it gave the metal in 7. It was off by a mean 122 K (23% of the absolute temperature; +89 K with its sign) in 11 lowest reported temperatures of growth, most of all on the nitrides, against 79 K for guessing their median. In 11 temperatures of decomposition, many only bounds and none on Cu or Ni, it was off by 264 K (51%; +264 K), or 135 K (26%; +84 K) with graphite, against 66 K. Those figures count as 650 °C the 2 that didn't grow below that, and the 7 that didn't decompose (1 with graphite)."], "members": [{"member": "Ti(C6H6)2", "note": "No temperature can be given in RPBE. Any metal from the precursor by itself grows at this compound face's rates, though it would soon cover the face, so such growth may be false. The precursor's carbon has no sink in the model's main runs, so any that stays shuts the face, and limits the growth by assumption. A lack of deposition by the precursor alone, or a window's upper end, is therefore no sign that it's stable. In the other limit, if its carbon can also become graphite with no barrier, which may be too easy, the precursor alone first goes on depositing at 400 °C in rev-vdW-DF2. Only bare C atoms and chains become graphite, so any other fragments can jam the face, and delay that by over 100 K.", "rev-vdW-DF2": 673.0, "r²SCAN+rVV10": 698.0, "optB88-vdW": 648.0}, {"member": "Ti(CH3)2Cp2", "note": "No temperature can be given in RPBE. With shared crowding, none. The precursor's carbon has no sink in the model's main runs, so any that stays shuts the face, and limits the growth by assumption. A lack of deposition by the precursor alone, or a window's upper end, is therefore no sign that it's stable. In the other limit, if its carbon can also become graphite with no barrier, which may be too easy, the precursor alone first goes on depositing at 500 °C in rev-vdW-DF2. Only bare C atoms and chains become graphite, so any other fragments can jam the face, and delay that by over 100 K.", "rev-vdW-DF2": 773.0, "r²SCAN+rVV10": 798.0, "optB88-vdW": 748.0}, {"member": "Ti(CH3)Cl3", "note": "No temperature can be given in RPBE. With shared crowding, 498 K. The precursor's carbon has no sink in the model's main runs, so any that stays shuts the face, and limits the growth by assumption. A lack of deposition by the precursor alone, or a window's upper end, is therefore no sign that it's stable. In the other limit, if its carbon can also become graphite with no barrier, which may be too easy, the precursor alone first goes on depositing at 200 °C in rev-vdW-DF2. Only bare C atoms and chains become graphite, so any other fragments can jam the face, and delay that by over 100 K. In optB88-vdW the equations couldn't be integrated at some temperatures up to 400 °C, which count as giving no growth. Near or below the simulated amounts of CHC*, DFT's layers rebuild the face or react, so their saturation is unsure, and a real face may go on reacting.", "rev-vdW-DF2": 473.0, "r²SCAN+rVV10": 523.0, "optB88-vdW": 473.0}, {"member": "Ti(CH3CH(CH3)O)4", "note": "No temperature can be given in RPBE. With shared crowding, 498 K. Any metal from the precursor by itself grows at this compound face's rates, though it would soon cover the face, so such growth may be false. The precursor's carbon has no sink in the model's main runs, so any that stays shuts the face, and limits the growth by assumption. A lack of deposition by the precursor alone, or a window's upper end, is therefore no sign that it's stable. In the other limit, if its carbon can also become graphite with no barrier, which may be too easy, the precursor alone first goes on depositing at 200 °C in rev-vdW-DF2. Only bare C atoms and chains become graphite, so any other fragments can jam the face, and delay that by over 100 K.", "rev-vdW-DF2": 473.0, "r²SCAN+rVV10": 523.0, "optB88-vdW": 498.0}, {"member": "Ti(N(CH3)2)2Cl2", "note": "No temperature can be given in RPBE. With shared crowding, 798 K. Any metal from the precursor by itself grows at this compound face's rates, though it would soon cover the face, so such growth may be false. The precursor's carbon has no sink in the model's main runs, so any that stays shuts the face, and limits the growth by assumption. A lack of deposition by the precursor alone, or a window's upper end, is therefore no sign that it's stable. Only bare C atoms and chains become graphite, so any other fragments can jam the face, and delay that by over 100 K.", "rev-vdW-DF2": 448.0, "r²SCAN+rVV10": 548.0, "optB88-vdW": 523.0}, {"member": "Ti(N(CH3)2)3Cp", "note": "No temperature can be given in RPBE. With shared crowding, none. The precursor's carbon has no sink in the model's main runs, so any that stays shuts the face, and limits the growth by assumption. A lack of deposition by the precursor alone, or a window's upper end, is therefore no sign that it's stable. In the other limit, if its carbon can also become graphite with no barrier, which may be too easy, the precursor alone first goes on depositing at 575 °C in rev-vdW-DF2. Only bare C atoms and chains become graphite, so any other fragments can jam the face, and delay that by over 100 K.", "rev-vdW-DF2": 848.0, "r²SCAN+rVV10": 923.0, "optB88-vdW": 848.0}, {"member": "Ti(N(CH3)2)4", "note": "No temperature can be given in RPBE. With shared crowding, none. The precursor's carbon has no sink in the model's main runs, so any that stays shuts the face, and limits the growth by assumption. A lack of deposition by the precursor alone, or a window's upper end, is therefore no sign that it's stable. In the other limit, if its carbon can also become graphite with no barrier, which may be too easy, the precursor alone first goes on depositing at 600 °C in rev-vdW-DF2. Only bare C atoms and chains become graphite, so any other fragments can jam the face, and delay that by over 100 K.", "rev-vdW-DF2": 873.0, "r²SCAN+rVV10": 923.0, "optB88-vdW": 898.0}, {"member": "TiCpCl3", "note": "No temperature can be given in RPBE. The precursor's carbon has no sink in the model's main runs, so any that stays shuts the face, and limits the growth by assumption. A lack of deposition by the precursor alone, or a window's upper end, is therefore no sign that it's stable. In the other limit, if its carbon can also become graphite with no barrier, which may be too easy, the precursor alone first goes on depositing at 475 °C in rev-vdW-DF2. Only bare C atoms and chains become graphite, so any other fragments can jam the face, and delay that by over 100 K.", "rev-vdW-DF2": 748.0, "r²SCAN+rVV10": 623.0, "optB88-vdW": 573.0}], "agreement": {"margin": 25.0, "all methods": {"on_each_member's_sign": {"agree": 8, "disagree": 0}, "on_each_pair's_order": {"agree": 22, "disagree": 1, "too_close_to_tell": 5}}, "r²SCAN+rVV10 against rev-vdW-DF2": {"on_each_member's_sign": {"agree": 8, "disagree": 0}, "on_each_pair's_order": {"agree": 22, "disagree": 1, "too_close_to_tell": 5}, "mean_difference": 31.2, "mean_absolute_difference_as_percent_of_the_mean_size": 9.4, "mean_absolute_difference_in_changes_between_members_as_percent_of_their_mean_size": 32.6}, "optB88-vdW against rev-vdW-DF2": {"on_each_member's_sign": {"agree": 8, "disagree": 0}, "on_each_pair's_order": {"agree": 22, "disagree": 1, "too_close_to_tell": 5}, "mean_difference": -12.5, "mean_absolute_difference_as_percent_of_the_mean_size": 6.6, "mean_absolute_difference_in_changes_between_members_as_percent_of_their_mean_size": 36.9}}}, {"quantity": "the width of the film's window of self-limited growth up to 400 °C, in K (25 for each temperature in it)", "methods_and_checks": ["Our own mean-field simulations of thermal ALD on one face of the film, every 25 °C from 50 to 650 °C, with rate constants from plane-wave DFT: rev-vdW-DF2's structures and vibrations, and each functional's single points. Doses are 10 Pa of the precursor for 2 s and 100 Pa of each co-reactant for 10 s. optB88-vdW is close kin to rev-vdW-DF2, and RPBE has no dispersion, which can give a molecule a false barrier to landing. The model has only the film's own surface and buries free carbon only where a quantity says so, so it can miss the decomposition that ends a real window. It assumes that by-products never return, so that an uphill cycle can run, that a dose of Si or B limits itself, and that just one layer of a compound film can react in a cycle, and mixes freely. It also assumes that H and a co-reactant's own species don't crowd the precursor's, though in DFT's layers they do. Many windows rest on that, so a note gives rev-vdW-DF2's value with shared crowding where it differs. Each cycle has its own list of steps, whose choice can change a carbon-bearing precursor's growth hundreds of times, and decide whether there is any. A full layer can jam, since a step's products need their whole size in it, which can give a false lack of growth. Growth can be very sensitive to those sizes: making one residue 7% smaller cut one cycle's a hundredfold, and giving fragments that differ only in H their own sizes, in place of one, moved some onsets by over 200 K, in several functionals alike. Growth counts as the film's where it's near its composition, the precursor doesn't go on depositing with its residues, and no one foreign solid stays favoured, with over one atom a nm² of its foreign elements on the face, through all the doses (in unlimited growth, the precursor's) of the last cycle, or of most of the last ones where they swing. One usually is after some dose, so a real film may be impure. Growth doesn't count as self-limited where a longer dose of the precursor, or of a co-reactant with Al or Zn, was found to raise the deposit steeply, to several layers. All four functionals put every checked deposition from a halide, a carbonyl or RuO4 too far uphill, by about half of its enthalpy's mean size, so a lack of growth, or etching, may be false even where they agree. This model missed our pass mark against published processes (70% of each outcome right, and temperatures within 50 K, better than guessing their median and 75% in order). So did an earlier version, whose cases guided its changes. It ran at its own doses, on flat faces, and is fitted to no case, but wasn't built blind to any. Growth counted, self-limited or not, at any temperature that the paper tried, unless one foreign solid stayed favoured. The figures are rev-vdW-DF2's. Its new cases are too few for a pass. Of 6 processes that grew the metal, it grew it in 3, but all of those are just old cases with one more dose. In 6 that grew an oxide or a nitride, it grew no metal, but nothing else either. For 7 precursors, its temperatures of decomposition were a mean 219 K from the published ones (42% of the absolute temperature; +162 K with its sign), or 120 K (23%; +40 K) if their carbon can become graphite, against 85 K for guessing their median. Many of the published ones are only upper bounds, and one is disputed. On the old cases, which are no test of the changes, it grew the metal in 19 of the 24 that did (RPBE in 4, and rev-vdW-DF2 in 2 if every adsorbate crowds every other), and wrongly in 3 of the 11 that didn't. It was off by 78 K (16%; +58 K) in 18 lowest reported temperatures of growth, against 47 K for guessing, and by 267 K (50%; +255 K) in 8 of decomposition, or 126 K (24%; +37 K) with graphite, against 86 K. Temperatures outside 50 to 650 °C count as those ends, and without graphite 9 of the 15 precursors didn't decompose below 650 °C. Most of the processes that grew the metal burn the ligands of Ru, Rh or Ir, and none confirms the model's growth from a chloride, or of a silicide or an aluminide. The model also missed our pass mark on published processes for Co, Cu, Ni, Pt, W and four nitrides, with no silicide or aluminide among them. They were listed beforehand, but the model was then changed after runs on closely related cycles, and a few weren't calculated. In rev-vdW-DF2 it grew the metal in 13 of 15 that did (7 if every adsorbate crowds every other, and 4 in RPBE), though two of those were only a Cu precursor's own decomposition. The count stayed at 13 until more of nitrogen's steps were added, which made it 14, but that came after these results had been seen, so the gain is no test. It grew the metal in just 2 of 12 more that had been set aside as poorer tests. It grew a conducting nitride in 2 of 10 that did, and only from 450 °C. Of 28 that gave an oxide, another nitride or nothing, it wrongly grew the conductor in 11 (4 with that crowding), and nothing in 14. With O₂ or O₃ as the only co-reactant, all 12 processes of Co, Cu, Ni and W really gave oxides, but it gave the metal in 7. It was off by a mean 122 K (23% of the absolute temperature; +89 K with its sign) in 11 lowest reported temperatures of growth, most of all on the nitrides, against 79 K for guessing their median. In 11 temperatures of decomposition, many only bounds and none on Cu or Ni, it was off by 264 K (51%; +264 K), or 135 K (26%; +84 K) with graphite, against 66 K. Those figures count as 650 °C the 2 that didn't grow below that, and the 7 that didn't decompose (1 with graphite)."], "members": [{"member": "Ti(C6H6)2", "note": "Any metal from the precursor by itself grows at this compound face's rates, though it would soon cover the face, so such growth may be false. The precursor's carbon has no sink in the model's main runs, so any that stays shuts the face, and limits the growth by assumption. A lack of deposition by the precursor alone, or a window's upper end, is therefore no sign that it's stable. In the other limit, if its carbon can also become graphite with no barrier, which may be too easy, the precursor alone first goes on depositing at 400 °C in rev-vdW-DF2. Only bare C atoms and chains become graphite, so any other fragments can jam the face, and delay that by over 100 K. ", "rev-vdW-DF2": 0.0, "r²SCAN+rVV10": 0.0, "optB88-vdW": 0.0, "RPBE": 0.0}, {"member": "Ti(CH3)2Cp2", "note": "The precursor's carbon has no sink in the model's main runs, so any that stays shuts the face, and limits the growth by assumption. A lack of deposition by the precursor alone, or a window's upper end, is therefore no sign that it's stable. In the other limit, if its carbon can also become graphite with no barrier, which may be too easy, the precursor alone first goes on depositing at 500 °C in rev-vdW-DF2. Only bare C atoms and chains become graphite, so any other fragments can jam the face, and delay that by over 100 K. ", "rev-vdW-DF2": 0.0, "r²SCAN+rVV10": 0.0, "optB88-vdW": 0.0, "RPBE": 0.0}, {"member": "Ti(CH3)Cl3", "note": "The precursor's carbon has no sink in the model's main runs, so any that stays shuts the face, and limits the growth by assumption. A lack of deposition by the precursor alone, or a window's upper end, is therefore no sign that it's stable. In the other limit, if its carbon can also become graphite with no barrier, which may be too easy, the precursor alone first goes on depositing at 200 °C in rev-vdW-DF2. Only bare C atoms and chains become graphite, so any other fragments can jam the face, and delay that by over 100 K. In optB88-vdW the equations couldn't be integrated at some temperatures up to 400 °C, which count as giving no growth. Near or below the simulated amounts of CHC*, DFT's layers rebuild the face or react, so their saturation is unsure, and a real face may go on reacting.", "rev-vdW-DF2": 0.0, "r²SCAN+rVV10": 0.0, "optB88-vdW": 0.0, "RPBE": 0.0}, {"member": "Ti(CH3CH(CH3)O)4", "note": "Any metal from the precursor by itself grows at this compound face's rates, though it would soon cover the face, so such growth may be false. The precursor's carbon has no sink in the model's main runs, so any that stays shuts the face, and limits the growth by assumption. A lack of deposition by the precursor alone, or a window's upper end, is therefore no sign that it's stable. In the other limit, if its carbon can also become graphite with no barrier, which may be too easy, the precursor alone first goes on depositing at 200 °C in rev-vdW-DF2. Only bare C atoms and chains become graphite, so any other fragments can jam the face, and delay that by over 100 K. ", "rev-vdW-DF2": 0.0, "r²SCAN+rVV10": 0.0, "optB88-vdW": 0.0, "RPBE": 0.0}, {"member": "Ti(N(CH3)2)2Cl2", "note": "Any metal from the precursor by itself grows at this compound face's rates, though it would soon cover the face, so such growth may be false. The precursor's carbon has no sink in the model's main runs, so any that stays shuts the face, and limits the growth by assumption. A lack of deposition by the precursor alone, or a window's upper end, is therefore no sign that it's stable. Only bare C atoms and chains become graphite, so any other fragments can jam the face, and delay that by over 100 K. ", "rev-vdW-DF2": 0.0, "r²SCAN+rVV10": 0.0, "optB88-vdW": 0.0, "RPBE": 0.0}, {"member": "Ti(N(CH3)2)3Cp", "note": "The precursor's carbon has no sink in the model's main runs, so any that stays shuts the face, and limits the growth by assumption. A lack of deposition by the precursor alone, or a window's upper end, is therefore no sign that it's stable. In the other limit, if its carbon can also become graphite with no barrier, which may be too easy, the precursor alone first goes on depositing at 575 °C in rev-vdW-DF2. Only bare C atoms and chains become graphite, so any other fragments can jam the face, and delay that by over 100 K. ", "rev-vdW-DF2": 0.0, "r²SCAN+rVV10": 0.0, "optB88-vdW": 0.0, "RPBE": 0.0}, {"member": "Ti(N(CH3)2)4", "note": "The precursor's carbon has no sink in the model's main runs, so any that stays shuts the face, and limits the growth by assumption. A lack of deposition by the precursor alone, or a window's upper end, is therefore no sign that it's stable. In the other limit, if its carbon can also become graphite with no barrier, which may be too easy, the precursor alone first goes on depositing at 600 °C in rev-vdW-DF2. Only bare C atoms and chains become graphite, so any other fragments can jam the face, and delay that by over 100 K. ", "rev-vdW-DF2": 0.0, "r²SCAN+rVV10": 0.0, "optB88-vdW": 0.0, "RPBE": 0.0}, {"member": "TiBr4", "rev-vdW-DF2": 0.0, "r²SCAN+rVV10": 0.0, "optB88-vdW": 0.0, "RPBE": 0.0}, {"member": "TiCl4", "rev-vdW-DF2": 0.0, "r²SCAN+rVV10": 0.0, "optB88-vdW": 0.0, "RPBE": 0.0}, {"member": "TiCpCl3", "note": "The precursor's carbon has no sink in the model's main runs, so any that stays shuts the face, and limits the growth by assumption. A lack of deposition by the precursor alone, or a window's upper end, is therefore no sign that it's stable. In the other limit, if its carbon can also become graphite with no barrier, which may be too easy, the precursor alone first goes on depositing at 475 °C in rev-vdW-DF2. Only bare C atoms and chains become graphite, so any other fragments can jam the face, and delay that by over 100 K. ", "rev-vdW-DF2": 0.0, "r²SCAN+rVV10": 0.0, "optB88-vdW": 0.0, "RPBE": 0.0}, {"member": "TiF4", "note": "With shared crowding, 0 K. TiF3 leaves as fast as its vapour pressure in the model allows at 375 to 450 °C in r²SCAN+rVV10; 325 to 350 °C in optB88-vdW. That rate is an upper bound, and the pressure can be several powers of ten off, so any etching, onset or end of growth there is unsure. In rev-vdW-DF2 at 325 to 400 °C a dose converts or removes nearly all of the main solid in the one layer within reach, so with a deeper reach it might go on.", "r²SCAN+rVV10": 25.0, "optB88-vdW": 75.0, "RPBE": 0.0}, {"member": "TiI4", "note": "Up to 400 °C the film is etched as TiI3 (which is assumed to be as volatile as TiBr3) in only some functionals (400 °C in RPBE), so that may be their error.", "rev-vdW-DF2": 0.0, "r²SCAN+rVV10": 0.0, "optB88-vdW": 0.0, "RPBE": 0.0}]}]}